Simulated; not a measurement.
{"title": "Electromigration barriers: the divacancy in YSi", "crystal": {"formula": "YSi", "structure": "CrB type", "space group": "Cmcm (63)", "r²SCAN conventional cell's edges in Å, and its angles": [4.285, 10.562, 3.841, 90.0, 90.0, 90.0]}, "method": "Plane-wave PAW DFT in our DFT code, in a periodic cell of 96 sites, at the perfect crystal's lattice at 0 K, with no spin–orbit coupling or zero-point energy. The learned potential PET-MAD proposed the starting structures, and gives none of the values. Structures and vibrations are r²SCAN's, without spin, with 0.25 eV of Gaussian smearing and k-points about 0.23 Å⁻¹ apart. Energies are single points on an interpolated mesh that is three times as fine, extrapolated from 0.15 eV of smearing to none, each with a search for lower electronic and magnetic states at 0.40 Å⁻¹. PBEsol and RPBE take those structures, scaled to their own volumes of the crystal. The smooth cutoff's middle is 360 eV in r²SCAN and 360 eV in the others. Each energy is corrected to zero pressure, by r²SCAN's stress and bulk modulus. The vibrations of the saddle of hop 3 and the saddle of hop 4 were run separately, in 18 minutes on an H100, and aren't among its listed runs.", "lab_check": "This method missed its lab check. The main method differed from the measured values of 12 energies of vacancies' formation and migration by 12% on average; 5 elements' activation energies of self-diffusion by 3% on average; 5 elements' diffusion coefficients at high temperatures by a factor of 6.9 on average (all too low); 7 tracers' activation energies in compounds by 27% on average (5 too high); and 4 tracers' diffusion coefficients in compounds by a factor of 110 on average (all too low). Those are in Al, Co, Cu, Mo, MoSi2, Ni2Si, Ni3Al, NiAl, TiAl and W, and we found no firm value for Ru, Rh or Ir. Only the compounds' tracers were outside our limits. Compounds were taken as exactly stoichiometric, though a slight excess of one element can move their energies by more than these misses.", "our_tests": "In r²SCAN, in five or six crystals of high symmetry, cells of over twice the size moved 24 single defects' formation energies by 2% on average (0.13 eV at most), and 10 vacancies' barriers by 2% (0.08 eV). One of those cells' 9 searches for an interstitial missed its lowest form, by 0.2 eV. Denser k-points moved such energies by under 1% on average, and prefactors by up to threefold. A second search, on another potential, repeated 20 of 20 defects' barriers, and VASP's single points differed on 13 by under 1% on average (0.04 eV at most). A search can still miss a lower form or route. ", "about": "As this defect travels it carries 1 Si atom the other way and 1 Y atom the other way. A migration barrier is the highest saddle of the lowest route found on which the defect advances without end, over the lowest form that has the same atoms, which needn't lie on that route. How much it carries depends on its number too, so the activation energy adds its formation energy, with atoms taken from or given to the bulk. That is an effective energy at 300 °C, with the chemical potentials that the bulk's single defects set at the exact composition. Rates are from classical harmonic transition-state theory, with the forms in equilibrium with each other, and are poor for barriers under about 0.15 eV. All methods use r²SCAN's vibrations of all the free atoms, in which any mode under 1.0 THz counts as that, but for a saddle's unstable one. Diffusion is that of a walk on the listed hops. A hop with no prefactor of its own takes that of r²SCAN's limiting one, and a form with no vibrations of its own takes the entropy of r²SCAN's lowest. The walk's count of parallel paths can be threefold off. The temperatures stand for a working chip, an accelerated test and the hottest step in making its wiring, at zero pressure. The current's force isn't calculated here. Lengths are in Å, volumes in Å³, charges in e and moments in μB. Bader charges are rough, and are left out where the program found their basins unstable.", "search": {"about": "The potential tried hops of near atoms of either element into an empty site, and of two in a chain where one alone fell back. The defect had to stay within about 5 Å across, with at most three further misplaced atoms or empty sites. It sought no saddle over 7 eV. r²SCAN screened the likely hops by single points, and refined the lowest routes by climbing-image elastic bands.", "on the potential": {"forms": 127, "elastic bands": 525}, "in r²SCAN": {"single points": 43, "relaxations": 6, "elastic bands": 8}}, "effective formation energy of its lowest form, eV": {"r²SCAN": 3.45, "PBEsol": 3.79, "RPBE": 3.15, "spread": "0.64 eV, or 18% of their mean size"}, "binding energy of form 1 against its parts far apart (Si vacancy and Y vacancy), in eV, positive if bound": {"r²SCAN": 0.71, "PBEsol": 0.77, "RPBE": 0.69}, "supercell": [[-8.57, -10.5623, 0.0], [8.57, -10.5623, 0.0], [-8.57, 0.0, 11.5222]], "perfect crystal, in r²SCAN": {"Si": {"mean Bader charge": -1.51, "mean Bader volume": 26.7}, "Y": {"mean Bader charge": 1.51, "mean Bader volume": 16.8}}, "forms, with energies over each method's lowest": [{"form": 1, "energy, eV": {"r²SCAN": 0.0, "PBEsol": 0.0, "RPBE": 0.0}, "in r²SCAN": {"parts": [{"part": "Si vacancy", "neighbours": {"Si": "2 at 2.47", "Y": "4 at 2.98, 2 at 3.07"}, "neighbours in the perfect cell": {"Si": "2 at 2.50", "Y": "4 at 2.96, 1 at 3.00, 2 at 3.13"}, "neighbours' mean Bader charges": {"Si": -1.86, "Y": 1.5}}, {"part": "Y vacancy", "neighbours": {"Si": "4 at 2.93, 2 at 3.14", "Y": "2 at 3.46, 4 at 3.69"}, "neighbours in the perfect cell": {"Si": "4 at 2.96, 1 at 3.00, 2 at 3.13", "Y": "2 at 3.53, 4 at 3.69"}, "neighbours' mean Bader charges": {"Si": -1.34, "Y": 1.52}}], "the parts' distances from each other": [3.0], "structure": {"elements, in order": "Si47Y47", "positions": [[-10.7125, -11.2818, 8.6141], [-6.4422, -9.767, 6.7273], [-6.4275, -11.3631, 4.801], [-6.5059, -9.7473, 10.5621], [-6.4549, -11.3528, 8.648], [-4.2838, -4.4881, 6.7149], [-4.289, -6.0803, 4.7995], [-4.2703, -4.4724, 10.562], [-4.2802, -6.0764, 8.6394], [-4.2974, -15.0529, 6.734], [-4.2888, -16.6426, 4.8023], [-4.31, -15.058, 10.562], [-4.2545, -16.619, 8.6626], [-2.1425, -9.7767, 2.9117], [-2.1426, -11.2819, 0.9878], [-2.1425, -9.7764, 6.7477], [-2.1425, -11.3797, 4.8661], [-2.1425, -9.7853, 10.562], [-2.1425, -11.3673, 8.6578], [0.0123, -4.4906, 2.8678], [-0.0307, -6.0567, 0.9392], [-8.5714, -15.0505, 6.7148], [0.0039, -6.0802, 4.7994], [-8.5848, -15.0347, 10.562], [-8.5749, -16.6387, 8.6394], [-6.4129, -9.7671, 2.8746], [-6.4001, -11.3528, 0.9539], [-0.0014, -15.0505, 2.8869], [-0.0049, -16.6388, 0.9624], [-8.5577, -4.4906, 6.7341], [0.0039, -16.6425, 4.8023], [-8.5451, -4.4955, 10.562], [-8.6004, -6.0567, 8.6626], [2.1279, -9.7671, 2.8746], [2.1151, -11.3529, 0.9539], [2.1572, -9.7671, 6.7273], [2.1425, -11.3631, 4.801], [-14.9191, -9.7472, 10.562], [-6.4001, -0.7905, 8.648], [-4.2836, -15.0505, 2.8869], [-4.2801, -16.6387, 0.9624], [-4.2975, -4.4906, 2.8677], [-4.2547, -6.0566, 0.9392], [-2.1425, -20.3388, 2.8542], [6.4275, -11.3673, 0.9441], [-10.7125, -9.7766, 6.6903], [-10.7125, -11.3797, 4.7359], [-10.7125, -14.3442, 8.6337], [-6.4333, -6.769, 6.7358], [-6.4275, -14.3624, 4.8009], [-6.4039, -6.7609, 10.5621], [-6.4463, -14.3542, 8.6479], [-4.2593, -1.4856, 6.7039], [-4.2877, -9.0834, 4.8157], [-12.7974, -12.0229, 10.562], [-4.2978, -9.0846, 8.6562], [-4.2958, -12.0524, 6.7468], [-4.2876, -19.6457, 4.7863], [-4.3006, -12.0633, 10.562], [-12.8273, -9.0627, 8.5906], [-2.1426, -6.7641, 2.9], [-2.1425, -14.3442, 0.9681], [-2.1426, -6.7691, 6.7224], [-2.1425, -14.3635, 4.8173], [-10.7125, -17.3321, 10.562], [-2.1425, -14.4297, 8.679], [-8.5593, -12.0524, 2.8551], [-0.0277, -9.0627, 1.0114], [-8.5957, -12.0479, 6.7039], [0.0027, -9.0834, 4.8156], [-8.6277, -12.0229, 10.562], [0.0128, -9.0846, 8.6561], [-6.4218, -6.769, 2.8661], [2.1612, -3.7919, 0.9539], [-0.0257, -12.0479, 2.898], [0.0127, -19.647, 0.9457], [0.0107, -12.0525, 6.7468], [-8.5674, -9.0834, 4.7863], [-8.5544, -1.5009, 10.5621], [-8.5977, -9.0625, 8.5907], [2.1368, -6.769, 2.8661], [2.1237, -14.3543, 0.9538], [-6.4217, -17.3313, 6.7358], [-6.4276, -3.8, 4.8009], [-6.4512, -17.3233, 10.5619], [-6.4088, -3.7919, 8.648], [-4.2593, -12.0479, 2.898], [4.2723, -9.0846, 0.9457], [4.2743, -12.0525, 2.8551], [-4.2574, -9.0627, 1.0114], [-2.1424, -17.3314, 2.8794], [-2.1425, -3.8673, 0.9228], [-2.1424, -17.3263, 6.7019], [-2.1426, -3.8012, 4.7845]]}}}, {"form": 2, "energy, eV": {"r²SCAN": 0.3, "PBEsol": 0.33, "RPBE": 0.32}, "in r²SCAN": {"parts": ["Si vacancy", "Y vacancy"], "the parts' distances from each other": [2.96]}}, {"form": 3, "energy, eV": {"r²SCAN": 0.63, "PBEsol": 0.68, "RPBE": 0.64}, "in r²SCAN": {"parts": ["Si vacancy", "Y vacancy"], "the parts' distances from each other": [3.13]}}, {"form": 4, "energy, eV": {"r²SCAN": 1.82, "PBEsol": 1.77, "RPBE": 1.71}, "in r²SCAN": {"parts": ["Si vacancy", "Si vacancy", "Si on Y's site"], "the parts' distances from each other, from an antisite's lattice site": [4.67, 3.0, 2.96], "other atoms far off any site, with that distance": [["Si", 1.04]]}}], "hops, with energies likewise": [{"hop": 1, "from form": 2, "to form": 3, "moves": ["Si goes 2.59 Å, from Si's site to Si's site"], "saddle, eV": {"r²SCAN": 1.42, "PBEsol": 1.3, "RPBE": 1.31}, "r²SCAN Vineyard prefactor from form 1, THz": 78.0}, {"hop": 2, "from form": 1, "to form": 2, "moves": ["Y goes 3.7 Å along about ⟨212⟩, from Y's site to Y's site"], "saddle, eV": {"r²SCAN": 1.46, "PBEsol": 1.39, "RPBE": 1.38}, "r²SCAN Vineyard prefactor from form 1, THz": 34.0}, {"hop": 3, "from form": 3, "to form": 2, "moves": ["Y goes 3.32 Å along about ⟨01-2⟩, from Y's site to Y's site"], "saddle, eV": {"r²SCAN": 1.78, "PBEsol": 1.86, "RPBE": 1.75}, "r²SCAN Vineyard prefactor from form 1, THz": 6.7}, {"hop": 4, "from form": 4, "to form": 2, "moves": ["Si goes 2.77 Å along about ⟨01-1⟩, from off the sites to Si's site"], "saddle, eV": {"r²SCAN": 1.94, "PBEsol": 1.86, "RPBE": 1.82}, "r²SCAN Vineyard prefactor from form 1, THz": 170.0}, {"hop": 5, "from form": 1, "to form": 4, "moves": ["Si goes 2.74 Å, from Si's site to off the sites"], "saddle, eV": {"r²SCAN": 2.02, "PBEsol": 1.86, "RPBE": 1.84}, "r²SCAN Vineyard prefactor from form 1, THz": 570.0}, {"hop": 6, "from form": 2, "to form": 1, "moves": ["Si goes 4.73 Å, from Si's site to Si's site"], "saddle, eV": {"r²SCAN": 2.02, "PBEsol": 1.86, "RPBE": 1.87}, "r²SCAN Vineyard prefactor from form 1, THz": 380.0}], "directions": {"along a": {"the hops in one period of r²SCAN's route, each in some orientation and sense": [6, 2, 1, 3], "limiting hop": {"r²SCAN": 6, "PBEsol": 6, "RPBE": 5}, "migration barrier, eV": {"r²SCAN": 2.02, "PBEsol": 1.86, "RPBE": 1.84, "spread": "0.19 eV, or 10% of their mean size"}, "activation energy, with its formation, eV": {"r²SCAN": 5.47, "PBEsol": 5.65, "RPBE": 4.99, "spread": "0.66 eV, or 12% of their mean size"}, "r²SCAN migration volume": -4.1, "rates": {"r²SCAN unstable mode, i THz": 3.6, "r²SCAN Vineyard prefactor from form 1, in the fixed cell, THz": 380.0, "prefactor with thermal expansion, as used, THz": 160.0, "prefactor in a method with another limiting hop or lowest form, from r²SCAN's vibrations of those, with thermal expansion, as used, THz": {"RPBE": 310.0}, "log10 of the passages over one such saddle each way, per second, over the number of defects in the lowest form": {"100 °C": {"r²SCAN": -13.1, "PBEsol": -10.9, "RPBE": -10.3, "spread": 2.8}, "300 °C": {"r²SCAN": -3.6, "PBEsol": -2.1, "RPBE": -1.7, "spread": 1.9}, "400 °C": {"r²SCAN": -1.0, "PBEsol": 0.3, "RPBE": 0.7, "spread": 1.7}}}, "log10 of the defect's own diffusion coefficient at 300 °C, in cm²/s": {"r²SCAN": -18.0, "PBEsol": -16.7, "RPBE": -16.6}, "limiting saddle, in r²SCAN": {"moving atoms": [{"element": "Si", "off the straight line": 1.49, "neighbours": {"Si": "1 at 2.82, 1 at 3.15", "Y": "1 at 2.84, 1 at 3.03, 1 at 3.22, 1 at 3.44, 1 at 3.48"}, "Bader charge": -1.09, "Bader volume": 33.7}], "structure": {"elements, in order": "Si47Y47", "positions": [[-10.6259, -11.4249, 8.5951], [-6.4446, -9.7508, 6.7395], [-6.4281, -11.3453, 4.8039], [-6.4793, -9.7554, 10.5778], [-6.4323, -11.3526, 8.6591], [-4.2801, -4.4771, 6.7419], [-4.2794, -6.0588, 4.8318], [-4.2821, -4.4419, 10.5542], [-4.285, -6.0494, 8.6534], [-4.2756, -15.0178, 6.6645], [-4.267, -16.5481, 4.7378], [-4.278, -15.0708, 10.599], [-4.0599, -18.7506, 8.2141], [-2.1307, -9.7645, 2.9333], [-2.1269, -11.3004, 1.0057], [-2.1374, -9.7513, 6.753], [-2.1371, -11.3333, 4.852], [-2.1509, -9.7607, 10.5803], [-2.1581, -11.3493, 8.6667], [0.0015, -4.4818, 2.8783], [-0.0408, -6.0794, 0.9425], [-8.5277, -15.0574, 6.7251], [0.0406, -6.0767, 4.8257], [-8.5213, -15.0502, 10.5572], [-8.4736, -16.6491, 8.6467], [-6.4312, -9.7487, 2.8893], [-6.4333, -11.3639, 0.9685], [0.0183, -15.0418, 2.8717], [0.0501, -16.6416, 0.9326], [-8.5827, -4.4652, 6.7276], [0.0018, -16.6205, 4.799], [-8.6092, -4.4903, 10.5599], [-8.6373, -6.0695, 8.6409], [2.1515, -9.7497, 2.9127], [2.14, -11.3476, 0.9859], [2.1961, -9.79, 6.7961], [2.1421, -11.3421, 4.8443], [-14.9512, -9.8325, 10.583], [-6.4465, -0.8122, 8.6834], [-4.2795, -15.0277, 2.8187], [-4.2822, -16.6187, 0.931], [-4.2795, -4.458, 2.9418], [-4.2744, -6.0495, 0.9877], [-2.1568, -20.3116, 2.8929], [6.4176, -11.3414, 0.9837], [-10.7768, -9.7708, 6.7859], [-10.7191, -11.3173, 4.8027], [-10.8447, -6.7759, 10.4941], [-10.6815, -14.3515, 8.6506], [-6.442, -6.7532, 6.7465], [-6.4057, -14.3384, 4.7802], [-6.457, -6.7598, 10.5531], [-6.3686, -14.358, 8.6433], [-4.2655, -1.4174, 6.7977], [-4.2876, -9.0606, 4.82], [-12.7793, -11.9332, 10.5401], [-4.2988, -9.0617, 8.6652], [-4.2901, -12.0284, 6.7342], [-4.2793, -19.5938, 4.8854], [-4.2915, -12.0453, 10.5799], [-2.1347, -6.765, 2.8917], [-2.1161, -14.3373, 0.9336], [-2.1236, -6.7535, 6.748], [-2.1454, -14.3301, 4.7907], [-10.694, -17.3158, 10.5542], [-2.1988, -14.3625, 8.6391], [-8.5782, -12.0318, 2.8925], [-0.0168, -9.0667, 1.0166], [-8.5513, -12.0531, 6.7153], [0.0378, -9.0614, 4.8642], [-8.5874, -12.0295, 10.5775], [-0.0065, -9.0779, 8.6748], [-6.4183, -6.7592, 2.8907], [2.1313, -3.7842, 0.9391], [-0.0078, -12.0316, 2.9024], [0.0191, -19.6324, 0.9462], [-0.0096, -12.0432, 6.7583], [-8.6008, -9.0576, 4.8406], [-8.6, -1.4977, 10.5817], [-8.6072, -9.0737, 8.6275], [2.1445, -6.7528, 2.8668], [2.1728, -14.3527, 0.9721], [-6.2985, -17.3418, 6.7365], [-6.428, -3.7784, 4.8304], [-6.2853, -17.4014, 10.5175], [-6.4378, -3.778, 8.6546], [-4.263, -12.0229, 2.876], [4.2694, -9.0615, 0.9571], [4.2827, -12.0284, 2.9191], [-4.2667, -9.0675, 1.025], [-2.1299, -17.3083, 2.8553], [-2.166, -3.7919, 0.9817], [-2.1601, -17.3079, 6.6697], [-2.1261, -3.7936, 4.8109]]}}}, "along b": {"the hops in one period of r²SCAN's route, each in some orientation and sense": [6, 2, 1, 3], "limiting hop": {"r²SCAN": 6, "PBEsol": 6, "RPBE": 5}, "energies and rates": "the same as along a", "log10 of the defect's own diffusion coefficient at 300 °C, in cm²/s": {"r²SCAN": -17.3, "PBEsol": -17.1, "RPBE": -16.3}}, "along c": {"the hops in one period of r²SCAN's route, each in some orientation and sense": [2, 1, 1, 2], "limiting hop": {"r²SCAN": 2, "PBEsol": 2, "RPBE": 2}, "migration barrier, eV": {"r²SCAN": 1.46, "PBEsol": 1.39, "RPBE": 1.38, "spread": "0.08 eV, or 5% of their mean size"}, "activation energy, with its formation, eV": {"r²SCAN": 4.91, "PBEsol": 5.18, "RPBE": 4.53, "spread": "0.64 eV, or 13% of their mean size"}, "r²SCAN migration volume": -3.2, "rates": {"r²SCAN unstable mode, i THz": 1.6, "r²SCAN Vineyard prefactor from form 1, in the fixed cell, THz": 34.0, "prefactor with thermal expansion, as used, THz": 17.0, "log10 of the passages over one such saddle each way, per second, over the number of defects in the lowest form": {"100 °C": {"r²SCAN": -6.4, "PBEsol": -5.5, "RPBE": -5.4, "spread": 1.0}, "300 °C": {"r²SCAN": 0.4, "PBEsol": 1.0, "RPBE": 1.1, "spread": 0.7}, "400 °C": {"r²SCAN": 2.3, "PBEsol": 2.8, "RPBE": 2.9, "spread": 0.6}}}, "log10 of the defect's own diffusion coefficient at 300 °C, in cm²/s": {"r²SCAN": -14.5, "PBEsol": -13.8, "RPBE": -13.8}, "limiting saddle, in r²SCAN": {"moving atoms": [{"element": "Y", "off the straight line": 0.56, "neighbours": {"Si": "1 at 2.94, 1 at 3.32, 1 at 3.53, 1 at 3.55, 1 at 3.58, 1 at 3.92", "Y": "1 at 3.30, 1 at 3.33, 1 at 3.53, 1 at 3.91, 1 at 3.98"}, "Bader charge": 1.27, "Bader volume": 24.3, "moment": 0.16}], "structure": {"elements, in order": "Si47Y47", "positions": [[-10.6799, -11.1948, 8.6656], [-6.4027, -9.7799, 6.6916], [-6.4372, -11.3815, 4.8014], [-6.4499, -9.7727, 10.5607], [-6.4227, -11.3684, 8.6385], [-4.2859, -4.4598, 6.7168], [-4.2886, -6.0645, 4.7988], [-4.2787, -4.4603, 10.554], [-4.2881, -6.057, 8.6383], [-4.2959, -15.0415, 6.7038], [-4.301, -16.653, 4.795], [-4.3092, -15.0697, 10.5619], [-4.3004, -16.5546, 8.6288], [-2.1426, -9.7732, 2.913], [-2.1691, -11.2315, 0.9527], [-2.1439, -9.774, 6.7336], [-2.1409, -11.3688, 4.8388], [-2.1429, -9.7805, 10.5617], [-2.1566, -11.3702, 8.6506], [0.0022, -4.4933, 2.864], [-0.0435, -6.0561, 0.9322], [-8.5779, -15.0497, 6.7145], [0.0005, -6.0807, 4.7983], [-8.5824, -15.0327, 10.5523], [-8.5729, -16.6426, 8.6362], [-6.4637, -9.7826, 2.906], [-6.4369, -11.3477, 0.9479], [-0.003, -15.0474, 2.875], [-0.0009, -16.6379, 0.9468], [-8.5753, -4.5052, 6.7381], [-0.006, -16.636, 4.7976], [-8.5642, -4.5043, 10.5522], [-8.6758, -6.1311, 8.6941], [2.1283, -9.7659, 2.876], [2.1272, -11.3609, 0.9542], [2.1629, -9.8037, 6.7367], [2.1289, -11.3592, 4.8055], [-14.8627, -9.7518, 10.5254], [-6.4405, -0.7872, 8.6497], [-4.2918, -15.0371, 2.869], [-4.2875, -16.6253, 0.9485], [-4.2931, -4.4849, 2.8664], [-4.2514, -6.1295, 0.8894], [-2.1468, -20.3403, 2.8591], [6.4215, -11.3686, 0.9467], [-10.7273, -9.7232, 6.7623], [-10.7198, -11.3659, 4.7623], [-10.7166, -14.3032, 8.638], [-6.4359, -6.756, 6.7338], [-6.4358, -14.3658, 4.7965], [-6.424, -6.7739, 10.556], [-6.4426, -14.3585, 8.6367], [-4.2528, -1.3843, 6.7739], [-4.2852, -9.0759, 4.8063], [-12.8214, -11.9612, 10.543], [-4.2907, -9.0803, 8.6451], [-4.2835, -12.0525, 6.7213], [-4.285, -19.6483, 4.7816], [-4.2894, -12.0665, 10.5658], [-11.3323, -8.1717, 9.8759], [-2.1485, -6.7767, 2.8651], [-2.1482, -14.3324, 0.9539], [-2.1504, -6.7596, 6.7237], [-2.1418, -14.3657, 4.8014], [-10.7199, -17.322, 10.5534], [-2.1539, -14.4283, 8.6702], [-8.5822, -12.0584, 2.8646], [-0.0171, -9.0581, 0.9863], [-8.6001, -12.0386, 6.7118], [0.0029, -9.081, 4.8176], [-8.6052, -11.9993, 10.5612], [-0.0253, -9.0883, 8.6467], [-6.4311, -6.7629, 2.8687], [2.1466, -3.7893, 0.9388], [-0.0323, -12.0366, 2.8676], [0.0121, -19.6472, 0.9348], [-0.01, -12.0607, 6.7436], [-8.5878, -9.0802, 4.7963], [-8.5752, -1.5084, 10.5549], [-8.4571, -9.0816, 8.5273], [2.1285, -6.7655, 2.851], [2.1321, -14.3656, 0.9485], [-6.4208, -17.3562, 6.7329], [-6.4329, -3.793, 4.8016], [-6.4337, -17.3459, 10.5499], [-6.423, -3.7768, 8.6483], [-4.2732, -12.0511, 2.8979], [4.2763, -9.0801, 0.9483], [4.2779, -12.0617, 2.8537], [-4.3599, -9.0845, 1.1291], [-2.1459, -17.3293, 2.8639], [-2.1529, -3.8712, 0.9168], [-2.1542, -17.3309, 6.6927], [-2.1499, -3.7931, 4.785]]}}}}, "for reference, copper's vacancy, calculated alike": {"migration barrier, eV": {"r²SCAN": 0.81, "PBEsol": 0.82, "RPBE": 0.69}, "activation energy, with its formation, eV": {"r²SCAN": 1.96, "PBEsol": 2.07, "RPBE": 1.68}}, "doubts": ["Some of these results are doubtful; see the notes after them."], "notes_on_the_results": {"doubts": ["The search found other magnetic states, lower by up to 0.07 eV in r²SCAN. Their energies are used, but their structures weren't relaxed again. r²SCAN tends to overstate metals' magnetism."]}, "run_times": ["r²SCAN relaxation of the crystal, and its stresses in each functional, in our DFT code (4 atoms): 77 s on 16 vCPUs (AMD EPYC).", "r²SCAN relaxation in our DFT code (96 atoms): 11 s on 16 vCPUs (Intel Xeon).", "r²SCAN single point, with a search for lower electronic states, in our DFT code (96 atoms): 1,025 s on 16 vCPUs (AMD EPYC).", "PBEsol single point, with a search for lower electronic states, in our DFT code (96 atoms): 117 s on 16 vCPUs (AMD EPYC).", "RPBE single point, with a search for lower electronic states, in our DFT code (96 atoms): 107 s on 16 vCPUs (AMD EPYC).", "r²SCAN vibrations in our DFT code, 6 runs (94 to 96 atoms): 10 to 428 s each on one H200.", "search for forms and paths on a learned potential (94 atoms): 4,407 s on 16 vCPUs (AMD EPYC).", "r²SCAN single points on proposed structures in our DFT code, 8 runs (94 atoms): 7 to 20 s each on one H200.", "r²SCAN relaxation in our DFT code, 6 runs (94 atoms): 7 to 17 s each on one H200.", "r²SCAN climbing-image elastic band in our DFT code, 8 runs (94 atoms): 17 to 41 s each on one H200.", "r²SCAN single point, with a search for lower electronic states, in our DFT code, 10 runs (94 atoms): 31 to 53 s each on one H200.", "PBEsol single point, with a search for lower electronic states, in our DFT code, 10 runs (94 atoms): 11 to 29 s each on one H200.", "RPBE single point, with a search for lower electronic states, in our DFT code, 10 runs (94 atoms): 13 to 28 s each on one H200.", "r²SCAN vibrations, for some of the atoms, in our DFT code, 5 runs (94 atoms): 77 to 98 s each on one H100.", "r²SCAN vibrations, for some of the atoms, in our DFT code (94 atoms): 6,219 s on 16 vCPUs (Intel Xeon)."]}